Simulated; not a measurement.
{"material": "amorphous Si₆₃Al₃₇ oxynitride with 10% N", "family": "silicate, aluminate and oxynitride glasses", "design": {"Al": 37, "Mg": 0, "Sr": 0, "La": 0, "Y": 0, "Sc": 0, "Ta": 0, "Ti": 0, "nitrogen": 10}, "nominal_atomic_percent": {"Si": 23.09, "Al": 13.56, "O": 57.02, "N": 6.33}, "method": "One small cell of this glass, which a learned potential quenched from the melt. r²SCAN in the DFT code relaxed the atoms without spin, in a cell whose volume the potential had set, and HSE06 was run on the result. A gap lies between a cell's highest filled and lowest empty levels at Γ, so tail and defect states count. The formation energy is from the elements' crystals and O₂ and N₂ molecules, with no correction. The quench is many orders of magnitude faster than any real melt's, and the glass has no hydrogen or pores, so a deposited film may be denser or lighter. This composition may crystallise, unmix or lose nitrogen when it is really melted.", "check_against_measurements": "None of these values has been checked against measurements.", "atoms_in_the_cell": {"Al": 11, "N": 5, "O": 45, "Si": 18}, "shows_crystalline_order": false, "formation_energy_ev_per_atom": -2.741, "r2scan_gap_ev": 4.156, "hse06_gap_ev": 5.14, "relaxation": {"converged": true, "steps": 5, "energy_change_ev": -0.081, "largest_force_left_ev_per_angstrom": 0.052}, "structure_from_the_learned_potential": {"cubic_cell_side_angstrom": 10.144, "positions_angstrom": {"Al": [[1.106, 6.962, 9.315], [3.377, 9.339, 3.039], [4.701, 2.051, 9.938], [3.278, 4.007, 1.607], [1.418, 4.257, 7.692], [3.42, 6.257, 6.226], [1.628, 1.079, 8.908], [0.185, 8.05, 4.377], [0.595, 5.318, 4.773], [3.538, 9.502, 0.275], [3.542, 4.941, 8.892]], "N": [[2.704, 7.691, 7.254], [4.346, 5.013, 2.746], [0.673, 9.772, 8.117], [0.106, 7.14, 0.69], [4.483, 0.468, 3.79]], "O": [[3.117, 7.642, 3.259], [3.938, 3.72, 10.091], [8.569, 1.031, 9.242], [3.068, 4.755, 7.159], [0.363, 6.53, 3.34], [6.735, 5.223, 4.274], [6.037, 2.137, 8.88], [2.554, 2.543, 2.044], [8.34, 10.048, 6.947], [4.626, 9.24, 1.669], [6.419, 1.171, 5.62], [1.854, 2.496, 7.692], [0.864, 1.535, 0.244], [9.15, 9.027, 3.702], [5.661, 2.909, 3.829], [9.934, 6.785, 5.531], [7.817, 7.883, 1.76], [2.424, 5.691, 4.739], [3.999, 2.313, 5.829], [6.849, 4.312, 1.838], [0.094, 4.744, 6.647], [7.822, 6.085, 0.008], [8.019, 2.544, 7.253], [4.486, 6.344, 8.838], [8.105, 3.539, 9.768], [9.923, 6.824, 8.146], [0.337, 1.453, 2.86], [2.569, 7.95, 9.864], [1.315, 8.944, 5.321], [5.359, 1.576, 1.318], [2.043, 5.422, 1.958], [5.072, 6.536, 5.799], [0.175, 3.825, 4.09], [2.257, 10.032, 1.812], [3.299, 0.972, 9.614], [6.935, 10.058, 2.789], [4.637, 9.006, 9.062], [1.461, 1.875, 5.187], [2.797, 0.273, 6.868], [6.926, 7.808, 4.35], [7.688, 6.219, 6.513], [9.495, 4.725, 1.561], [8.495, 8.64, 9.365], [1.747, 5.219, 9.184], [8.966, 1.676, 4.989]], "Si": [[3.104, 6.054, 3.223], [2.575, 1.77, 6.31], [1.753, 9.123, 6.869], [1.482, 1.384, 1.713], [0.4, 5.948, 1.813], [7.628, 2.305, 8.833], [8.032, 4.661, 0.779], [7.928, 1.311, 6.174], [9.083, 9.851, 8.421], [5.893, 4.377, 3.171], [3.761, 7.761, 8.633], [5.125, 1.695, 4.784], [6.585, 6.488, 5.277], [8.592, 7.494, 0.382], [9.279, 6.156, 6.87], [5.464, 0.378, 2.363], [7.694, 8.673, 3.168], [0.159, 2.237, 4.262]]}}, "structure_relaxed_by_dft": {"cubic_cell_side_angstrom": 10.144, "positions_angstrom": {"Al": [[1.09, 6.981, 9.327], [3.382, 9.352, 3.038], [4.699, 2.049, 9.941], [3.262, 3.99, 1.625], [1.428, 4.261, 7.679], [3.439, 6.26, 6.222], [1.618, 1.072, 8.928], [0.172, 8.076, 4.372], [0.592, 5.335, 4.771], [3.536, 9.488, 0.262], [3.554, 4.95, 8.894]], "N": [[2.724, 7.695, 7.229], [4.348, 4.987, 2.766], [0.671, 9.757, 8.13], [0.09, 7.141, 0.695], [4.484, 0.49, 3.781]], "O": [[3.135, 7.641, 3.255], [3.92, 3.723, 10.101], [8.536, 0.986, 9.259], [3.083, 4.749, 7.153], [0.351, 6.538, 3.339], [6.762, 5.231, 4.247], [6.035, 2.158, 8.883], [2.522, 2.545, 2.069], [8.364, 10.03, 6.938], [4.62, 9.257, 1.666], [6.425, 1.161, 5.635], [1.843, 2.491, 7.694], [0.845, 1.551, 0.25], [9.15, 9.055, 3.68], [5.687, 2.903, 3.845], [9.939, 6.809, 5.533], [7.805, 7.864, 1.761], [2.425, 5.701, 4.745], [4.008, 2.309, 5.839], [6.843, 4.282, 1.825], [0.094, 4.761, 6.652], [7.828, 6.056, 0.009], [8.038, 2.512, 7.276], [4.491, 6.353, 8.811], [8.144, 3.515, 9.774], [9.922, 6.839, 8.142], [0.31, 1.454, 2.87], [2.566, 7.961, 9.831], [1.308, 8.976, 5.305], [5.363, 1.597, 1.323], [2.038, 5.425, 1.966], [5.082, 6.534, 5.765], [0.175, 3.831, 4.099], [2.234, 10.037, 1.82], [3.286, 0.97, 9.637], [6.94, 10.066, 2.774], [4.642, 9.014, 9.059], [1.465, 1.876, 5.184], [2.8, 0.268, 6.875], [6.951, 7.813, 4.341], [7.693, 6.219, 6.508], [9.487, 4.726, 1.583], [8.466, 8.608, 9.352], [1.746, 5.234, 9.168], [8.966, 1.684, 5.002]], "Si": [[3.118, 6.05, 3.226], [2.575, 1.759, 6.307], [1.76, 9.118, 6.859], [1.454, 1.385, 1.725], [0.388, 5.948, 1.816], [7.634, 2.282, 8.849], [8.039, 4.637, 0.78], [7.94, 1.296, 6.185], [9.067, 9.824, 8.427], [5.915, 4.364, 3.172], [3.768, 7.778, 8.619], [5.137, 1.692, 4.796], [6.607, 6.493, 5.248], [8.568, 7.479, 0.376], [9.279, 6.176, 6.869], [5.462, 0.388, 2.353], [7.696, 8.685, 3.153], [0.15, 2.235, 4.273]]}}, "run_times": ["a learned potential's quench at 7 K/ps in LAMMPS, 4 melts to a run, 4 runs (401 atoms): 5,057 to 5,451 s each on 4 vCPUs (AMD EPYC).", "a learned potential's quench of 6 small cells in LAMMPS (79 atoms): 292 s on 4 vCPUs (AMD EPYC).", "r²SCAN relaxation, 6 runs (79 to 82 atoms): 26 to 85 s each on 16 vCPUs (AMD EPYC).", "r²SCAN single point, 6 runs (79 to 82 atoms): 5 to 9 s each on 16 vCPUs (AMD EPYC, Intel Xeon).", "HSE06 single point, 6 runs (79 to 82 atoms): 13 to 28 s each on 16 vCPUs (AMD EPYC)."]}